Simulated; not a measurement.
{"series": "Local modes of C_O–Si_Hf(+4) across hosts", "what_changes": "the host", "about": "These values are gathered from the members' own records, and the series may have further members that aren't given here. A pair of members is compared in the methods that have both. The methods disagree on it if two put it in opposite orders, each by more than any stated margin, and it's otherwise too close to tell if one is within that margin. Signs are counted likewise. A percentage is null where the mean size is within the margin. Agreement between methods doesn't show that they're right.", "quantities": [{"quantity": "the harmonic wavenumber of the highest local vibrational mode of the defect's light atoms and their neighbours, in cm⁻¹", "methods_and_checks": ["Plane-wave PAW DFT in VASP, by finite displacements, in cells of 64 to 224 sites. Each method relaxes the defect itself, on one fixed lattice. A mode counts as local only outside the host's phonon bands, so a defect with none may still vibrate faster than one whose mode lies in a gap between them. Another method's value is for the mode that is highest in r²SCAN, though it may not be that method's own highest. It's r²SCAN's value times their ratio, which may be from a smaller cell or fewer k-points. A small v is a vacancy. For modes of heavier atoms, r²SCAN passed a check against 45 measured lines in semiconductors, with none in an oxide. It found no mode for one. Its harmonic values of the rest were 2.0% off on average and 9% at worst, and its changes between defects in one host were 8% off, with the right sign in 269 of the 270 that were over 3%. HSE06 was about 2% off, and PBEsol and RPBE 3 to 4% too low."], "members": [{"member": "Hf₀.₅Zr₀.₅O₂ in hafnia's polar orthorhombic form, with Hf and Zr in alternate (001) planes", "note": "In r²SCAN it lies 82% above the host's phonon bands. The light atom with the largest share is C (63%), which is nearest to O at 1.28 Å and O at 1.28 Å.", "r²SCAN": 1428.0, "HSE06": 1481.0, "PBEsol": 1409.0, "RPBE": 1405.0}, {"member": "monoclinic HfO₂", "note": "In r²SCAN it lies 85% above the host's phonon bands. The light atom with the largest share is C (63%), which is nearest to O at 1.26 Å and O at 1.30 Å.", "r²SCAN": 1519.0, "HSE06": 1574.0, "PBEsol": 1495.0, "RPBE": 1489.0}, {"member": "polar orthorhombic HfO₂", "note": "In r²SCAN it lies 83% above the host's phonon bands. The light atom with the largest share is C (65%), which is nearest to O at 1.28 Å and O at 1.28 Å.", "r²SCAN": 1438.0, "HSE06": 1498.0, "PBEsol": 1425.0, "RPBE": 1413.0}], "agreement": {"margin": 10.0, "all methods": {"on_each_member's_sign": {"agree": 3, "disagree": 0}, "on_each_pair's_order": {"agree": 2, "disagree": 0, "too_close_to_tell": 1}}, "HSE06 against r²SCAN": {"on_each_member's_sign": {"agree": 3, "disagree": 0}, "on_each_pair's_order": {"agree": 2, "disagree": 0, "too_close_to_tell": 1}, "mean_difference": 56.0, "mean_absolute_difference_as_percent_of_the_mean_size": 3.8, "mean_absolute_difference_in_changes_between_members_as_percent_of_their_mean_size": 7.7}, "PBEsol against r²SCAN": {"on_each_member's_sign": {"agree": 3, "disagree": 0}, "on_each_pair's_order": {"agree": 2, "disagree": 0, "too_close_to_tell": 1}, "mean_difference": -18.7, "mean_absolute_difference_as_percent_of_the_mean_size": 1.3, "mean_absolute_difference_in_changes_between_members_as_percent_of_their_mean_size": 12.1}, "RPBE against r²SCAN": {"on_each_member's_sign": {"agree": 3, "disagree": 0}, "on_each_pair's_order": {"agree": 2, "disagree": 0, "too_close_to_tell": 1}, "mean_difference": -26.0, "mean_absolute_difference_as_percent_of_the_mean_size": 1.8, "mean_absolute_difference_in_changes_between_members_as_percent_of_their_mean_size": 7.7}}}]}